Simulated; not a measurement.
{"series": "Selective deposition: MoCl₅ [molybdenum pentachloride] on a layer of SiH₃(nBu) [butylsilane] on each surface", "what_changes": "the surface", "about": "These values are gathered from the members' own records, and the series may have further members that aren't given here. A pair of members is compared in the methods that have both. The methods disagree on it if two put it in opposite orders, each by more than any stated margin, and it's otherwise too close to tell if one is within that margin. Signs are counted likewise. A percentage is null where the mean size is within the margin. Agreement between methods doesn't show that they're right.", "quantities": [{"quantity": "the whole precursor's adsorption energy on the full layer, in eV", "methods_and_checks": ["Plane-wave PAW DFT on slabs in the DFT code. Learned potentials proposed the structures, r²SCAN+rVV10 converged them, and any other method is a single point on those. Energies have no zero-point terms. Each member has the fastest of its searched reactions, by transition-state theory at 250 °C and 10 Pa, so the sort can change along the series. A product can fall back until its by-product leaves, or until a further step uses it up, which is assumed to take a second. An H atom that splits off an arriving molecule on a metal is assumed not to return. The layer is one packing in a small periodic cell, on an ideal slab, and a missing molecule repeats in every cell. A real layer has a range of gaps, and boundaries and dirt, and can spread aside to make room. A co-reactant can also change it, as by hydrolysing a silane's remaining ligands. So these numbers don't say whether a real film grows. No barrier in a layer has been checked against a measurement. Forty cases on layers were searched again, from another seed and with twice the effort. In r²SCAN+rVV10, 76 bound states moved by 0.06 eV on average (5% of the binding), and three were lower by 0.2 to 0.9 eV. 126 reactions' tops moved by 0.15 eV (13% of their mean distance from the gas's level): 12 were lower by 0.2 to 1.3 eV, and 14 higher by 0.2 to 1.0. So the fastest rate at 250 °C moved over a hundredfold on 17 of 75 faces. Both searches share their potentials and their rules for sites, and can miss the same path. These are calculated steps on ideal slabs, and no forecast of whether or where a film grows, even where the methods agree. A rule that we built on such steps called 22 of 50 published cases of selective deposition rightly (44%), where always saying “no selectivity” gets 25."], "members": [{"member": "amorphous Al₂O₃ with 7.2 OH per nm²", "r²SCAN+rVV10": -1.05, "rev-vdW-DF2": -0.88, "optB88-vdW": -1.15, "HSE06-D3(BJ)": -1.27}, {"member": "bare W(110)", "note": "It's held by a transfer of charge, with no bond, and so this depends on its coverage.", "r²SCAN+rVV10": -1.29, "rev-vdW-DF2": -1.1, "optB88-vdW": -1.36}]}, {"quantity": "the energy of the fastest reaction's top on the full layer, from the reactants, in eV", "methods_and_checks": ["Plane-wave PAW DFT on slabs in the DFT code. Learned potentials proposed the structures, r²SCAN+rVV10 converged them, and any other method is a single point on those. Energies have no zero-point terms. Each member has the fastest of its searched reactions, by transition-state theory at 250 °C and 10 Pa, so the sort can change along the series. A product can fall back until its by-product leaves, or until a further step uses it up, which is assumed to take a second. An H atom that splits off an arriving molecule on a metal is assumed not to return. The layer is one packing in a small periodic cell, on an ideal slab, and a missing molecule repeats in every cell. A real layer has a range of gaps, and boundaries and dirt, and can spread aside to make room. A co-reactant can also change it, as by hydrolysing a silane's remaining ligands. So these numbers don't say whether a real film grows. No barrier in a layer has been checked against a measurement. Forty cases on layers were searched again, from another seed and with twice the effort. In r²SCAN+rVV10, 76 bound states moved by 0.06 eV on average (5% of the binding), and three were lower by 0.2 to 0.9 eV. 126 reactions' tops moved by 0.15 eV (13% of their mean distance from the gas's level): 12 were lower by 0.2 to 1.3 eV, and 14 higher by 0.2 to 1.0. So the fastest rate at 250 °C moved over a hundredfold on 17 of 75 faces. Both searches share their potentials and their rules for sites, and can miss the same path. These are calculated steps on ideal slabs, and no forecast of whether or where a film grows, even where the methods agree. A rule that we built on such steps called 22 of 50 published cases of selective deposition rightly (44%), where always saying “no selectivity” gets 25."], "members": [{"member": "amorphous Al₂O₃ with 7.2 OH per nm²", "note": "O–[C₄H₁₁Si]* + MoCl₅ → O–MoCl₄* + [C₄H₁₁Si]Cl, where the inhibitor's group is in square brackets. Somewhere on its path other bonds changed too, or an inhibitor was pushed up.", "r²SCAN+rVV10": -0.42, "rev-vdW-DF2": -0.28, "optB88-vdW": -0.49, "HSE06-D3(BJ)": -0.69}, {"member": "bare W(110)", "note": "W–[C₄H₁₁Si]* + MoCl₅ → W–MoCl₄* + [C₄H₁₁Si]Cl, where the inhibitor's group is in square brackets, and the product has changes beyond this equation (1 more Cl parted from the Mo). Its top is a constrained structure, and no saddle. Somewhere on its path other bonds changed too, or an inhibitor was pushed up.", "r²SCAN+rVV10": -0.67, "rev-vdW-DF2": 0.03, "optB88-vdW": -0.13}], "agreement": {"margin": 0.1, "all methods": {"on_each_member's_sign": {"agree": 1, "disagree": 0, "too_close_to_tell": 1}, "on_each_pair's_order": {"agree": 0, "disagree": 1}}, "rev-vdW-DF2 against r²SCAN+rVV10": {"on_each_member's_sign": {"agree": 1, "disagree": 0, "too_close_to_tell": 1}, "on_each_pair's_order": {"agree": 0, "disagree": 1}, "mean_difference": 0.42, "mean_absolute_difference_as_percent_of_the_mean_size": 77.1, "mean_absolute_difference_in_changes_between_members_as_percent_of_their_mean_size": 224.0}, "optB88-vdW against r²SCAN+rVV10": {"on_each_member's_sign": {"agree": 2, "disagree": 0}, "on_each_pair's_order": {"agree": 0, "disagree": 1}, "mean_difference": 0.235, "mean_absolute_difference_as_percent_of_the_mean_size": 56.0, "mean_absolute_difference_in_changes_between_members_as_percent_of_their_mean_size": 244.0}}}, {"quantity": "the whole precursor's adsorption energy on the layer with one molecule missing, in eV", "methods_and_checks": ["Plane-wave PAW DFT on slabs in the DFT code. Learned potentials proposed the structures, r²SCAN+rVV10 converged them, and any other method is a single point on those. Energies have no zero-point terms. Each member has the fastest of its searched reactions, by transition-state theory at 250 °C and 10 Pa, so the sort can change along the series. A product can fall back until its by-product leaves, or until a further step uses it up, which is assumed to take a second. An H atom that splits off an arriving molecule on a metal is assumed not to return. The layer is one packing in a small periodic cell, on an ideal slab, and a missing molecule repeats in every cell. A real layer has a range of gaps, and boundaries and dirt, and can spread aside to make room. A co-reactant can also change it, as by hydrolysing a silane's remaining ligands. So these numbers don't say whether a real film grows. No barrier in a layer has been checked against a measurement. Forty cases on layers were searched again, from another seed and with twice the effort. In r²SCAN+rVV10, 76 bound states moved by 0.06 eV on average (5% of the binding), and three were lower by 0.2 to 0.9 eV. 126 reactions' tops moved by 0.15 eV (13% of their mean distance from the gas's level): 12 were lower by 0.2 to 1.3 eV, and 14 higher by 0.2 to 1.0. So the fastest rate at 250 °C moved over a hundredfold on 17 of 75 faces. Both searches share their potentials and their rules for sites, and can miss the same path. These are calculated steps on ideal slabs, and no forecast of whether or where a film grows, even where the methods agree. A rule that we built on such steps called 22 of 50 published cases of selective deposition rightly (44%), where always saying “no selectivity” gets 25."], "members": [{"member": "amorphous Al₂O₃ with 7.2 OH per nm²", "r²SCAN+rVV10": -1.27, "rev-vdW-DF2": -1.14, "optB88-vdW": -1.35, "HSE06-D3(BJ)": -1.44}, {"member": "bare W(110)", "note": "It's held by a transfer of charge, with no bond, and so this depends on its coverage.", "r²SCAN+rVV10": -1.99, "rev-vdW-DF2": -1.65}]}, {"quantity": "the energy of the fastest reaction's top on the layer with one molecule missing, from the reactants, in eV", "methods_and_checks": ["Plane-wave PAW DFT on slabs in the DFT code. Learned potentials proposed the structures, r²SCAN+rVV10 converged them, and any other method is a single point on those. Energies have no zero-point terms. Each member has the fastest of its searched reactions, by transition-state theory at 250 °C and 10 Pa, so the sort can change along the series. A product can fall back until its by-product leaves, or until a further step uses it up, which is assumed to take a second. An H atom that splits off an arriving molecule on a metal is assumed not to return. The layer is one packing in a small periodic cell, on an ideal slab, and a missing molecule repeats in every cell. A real layer has a range of gaps, and boundaries and dirt, and can spread aside to make room. A co-reactant can also change it, as by hydrolysing a silane's remaining ligands. So these numbers don't say whether a real film grows. No barrier in a layer has been checked against a measurement. Forty cases on layers were searched again, from another seed and with twice the effort. In r²SCAN+rVV10, 76 bound states moved by 0.06 eV on average (5% of the binding), and three were lower by 0.2 to 0.9 eV. 126 reactions' tops moved by 0.15 eV (13% of their mean distance from the gas's level): 12 were lower by 0.2 to 1.3 eV, and 14 higher by 0.2 to 1.0. So the fastest rate at 250 °C moved over a hundredfold on 17 of 75 faces. Both searches share their potentials and their rules for sites, and can miss the same path. These are calculated steps on ideal slabs, and no forecast of whether or where a film grows, even where the methods agree. A rule that we built on such steps called 22 of 50 published cases of selective deposition rightly (44%), where always saying “no selectivity” gets 25."], "members": [{"member": "amorphous Al₂O₃ with 7.2 OH per nm²", "note": "O–H* + MoCl₅ → O–MoCl₄* + HCl.", "r²SCAN+rVV10": -0.29, "rev-vdW-DF2": -0.11, "optB88-vdW": -0.31, "HSE06-D3(BJ)": -0.41}, {"member": "bare W(110)", "note": "No further reaction was searched, since in the learned potential the precursor reacts freely with the face itself. The products of scission of its Mo–Cl bond didn't keep their bonds as DFT relaxed them."}]}]}